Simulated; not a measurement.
{"formula": "Cs2AgP2O7", "space_group": "Cc", "property": "orbital make-up of the electronic states", "method": {"name": "r²SCAN, with Löwdin's projections of the states", "program": "our DFT code", "known_error": "In our tests on 61 crystals, our DFT code and VASP agreed within 0.05 eV on a centre and 1 point on a share nine times in ten, but another choice of orbitals often changes a share by 10 to 60% of itself, and typically moves a centre by 0.1 eV, or by 0.3 for an early metal's d and 0.7 for a metal's p."}, "notes": ["Our DFT code projects the states on free atoms' orbitals, made orthogonal by Löwdin's method, and our own script averages over energy, so counts and shares are approximate.", "A shell's centre is the mean energy of the middle 80% of its filled states, over all its element's atoms, and its marks are the means around their 10% and 90% points. Its count includes its share of the bonds, so a formally empty shell has one too.", "What a shell has below the lowest energy that is counted, as in the 2s bands of N, O and F, is left out, so its count can be short.", "Energies are from the valence-band top, and states are counted down to −12 eV, or −17 for Cs 5p. A shell may have gaps between its marks, so its centre is a mean and needn't be a level. Weight in a distant band can pull a mark far out, and the centre too.", "The shares of the highest filled and the lowest empty state are means over any states that are degenerate with them. Those within 0.3 eV can differ, since a flatter band nearby can outweigh that state.", "The rest of the states lies in shells that aren't named, such as most elements' outer s, or in no orbital, as between the atoms. Most metals' empty p shells aren't projected on, so their neighbours' counts and shares take in part of that weight.", "The empty d shell of Cs isn't projected on, so the other atoms' shares take in part of that weight.", "These states are calculated without spin–orbit coupling, which would split Cs 5p.", "The remaining notes are on the crystal's structure and ground state.", "r²SCAN can choose the wrong magnetic order, or give one to a crystal that really has none."], "caution": "The crystal's structure or ground state is in some doubt; see the notes after the results.", "values": {"filled_shells": {"Cs 5p": {"electrons_per_atom": 6.0, "centre_eV": -6.84, "lower_mark_eV": -7.1, "upper_mark_eV": -5.8}, "Ag 4d": {"electrons_per_atom": 9.4, "centre_eV": -3.04, "lower_mark_eV": -5.3, "upper_mark_eV": -1.2}, "P 3p": {"electrons_per_atom": 1.1, "centre_eV": -5.6, "lower_mark_eV": -9.2, "upper_mark_eV": -2.5}, "O 2p": {"electrons_per_atom": 5.1, "centre_eV": -3.32, "lower_mark_eV": -7.0, "upper_mark_eV": -1.0}}, "shares_within_0.3_eV_of_the_valence_band_top_percent": {"O 2p": 62, "Ag 4d": 33, "P 3p": 1, "the rest": 4}, "shares_within_0.3_eV_of_the_conduction_band_bottom_percent": {"O 2p": 48, "Ag 4d": 45, "P 3p": 1, "the rest": 5}, "shares_of_the_highest_filled_state_percent": {"O 2p": 65, "Ag 4d": 31, "P 3p": 1, "the rest": 4}, "shares_of_the_lowest_empty_state_percent": {"Ag 4d": 47, "O 2p": 45, "P 3p": 2, "the rest": 6}}, "structure": {"cell": {"a": 7.214, "b": 13.367, "c": 10.37, "beta": 109.05}, "sites": [["Cs", "4a", 0, 0.0401, 0], ["Cs", "4a", 0.1295, 0.2859, 0.6949], ["Ag", "4a", 0.0335, 0.3889, 0.1544], ["P", "4a", 0.2522, 0.208, 0.3788], ["P", "4a", 0.3897, 0.0014, 0.3518], ["O", "4a", 0.0632, 0.186, 0.4035], ["O", "4a", 0.0834, 0.4961, 0.3202], ["O", "4a", 0.2376, 0.0712, 0.7701], ["O", "4a", 0.2539, 0.2953, 0.2843], ["O", "4a", 0.3076, 0.113, 0.3], ["O", "4a", 0.4215, 0.005, 0.005], ["O", "4a", 0.4317, 0.2253, 0.5078]], "relaxed_in": "r²SCAN", "starting_structure": "a guess, made by putting other elements into another crystal's structure, and relaxing or resizing it with learned potentials"}, "ground_state": {"method": "r²SCAN", "program": "our DFT code", "energy_above_hull_meV_per_atom": 0, "magnetic_order": "antiferromagnetic"}, "notes_on_the_results": {"notes": ["The highest energy at which Cs 5p holds most of the states is −6.58 eV, with no empty range between that and the next filled states.", "The remaining notes are on the crystal's structure and ground state.", "Without a U, the gap in r²SCAN of a compound with moments on an open d shell can be several times too narrow."]}, "run_times": {"this_property": ["Our DFT code, r²SCAN single point with density of states (48 atoms, 45 k-points, 240-point k-mesh for the density of states, spin-polarised): 32 min on 16 vCPUs (Intel Xeon)."]}}